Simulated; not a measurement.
{"formula": "SrGaSbO", "space_group": "P6_3mc", "property": "orbital make-up of the electronic states", "method": {"name": "r²SCAN, with Löwdin's projections of the states", "program": "our DFT code", "known_error": "In our tests on 61 crystals, our DFT code and VASP agreed within 0.05 eV on a centre and 1 point on a share nine times in ten, but another choice of orbitals often changes a share by 10 to 60% of itself, and typically moves a centre by 0.1 eV, or by 0.3 for an early metal's d and 0.7 for a metal's p."}, "notes": ["Our DFT code projects the states on free atoms' orbitals, made orthogonal by Löwdin's method, and our own script averages over energy, so counts and shares are approximate.", "A shell's centre is the mean energy of the middle 80% of its filled states, over all its element's atoms, and its marks are the means around their 10% and 90% points. Its count includes its share of the bonds, so a formally empty shell has one too.", "What a shell has below the lowest energy that is counted, as in the 2s bands of N, O and F, is left out, so its count can be short.", "Energies are from the valence-band top, and states are counted down to −12 eV, or −17 for Ga 4s and Sb 5s. A shell may have gaps between its marks, so its centre is a mean and needn't be a level. Weight in a distant band can pull a mark far out, and the centre too.", "The shares of the highest filled and the lowest empty state are means over any states that are degenerate with them. Those within 0.3 eV can differ, since a flatter band nearby can outweigh that state.", "The rest of the states lies in shells that aren't named, such as most elements' outer s, or in no orbital, as between the atoms. Most metals' empty p shells aren't projected on, so their neighbours' counts and shares take in part of that weight.", "The empty d shell of Sr is projected on for the shares, and not for the counts.", "The d shell of Sr is wide enough to take in part of the neighbours' states, so its weight in the filled states can be too high.", "These states are calculated without spin–orbit coupling, which would split Sb 5p.", "The remaining notes are on the crystal's structure and ground state.", "The gap in r²SCAN is typically 20 to 30% too narrow, by our tests.", "With spin–orbit coupling a gap in r²SCAN is usually too narrow, so it needn't be nearer the real one than the gap without."], "caution": "The crystal's structure or ground state is in some doubt; see the notes after the results.", "values": {"filled_shells": {"Ga 4s": {"electrons_per_atom": 1.0, "centre_eV": -6.91, "lower_mark_eV": -10.4, "upper_mark_eV": -3.6}, "Ga 4p": {"electrons_per_atom": 1.7, "centre_eV": -4.32, "lower_mark_eV": -9.8, "upper_mark_eV": -1.3}, "Sb 5s": {"electrons_per_atom": 1.5, "centre_eV": -9.19, "lower_mark_eV": -10.6, "upper_mark_eV": -4.6}, "Sb 5p": {"electrons_per_atom": 3.9, "centre_eV": -2.36, "lower_mark_eV": -5.4, "upper_mark_eV": -1.1}, "O 2p": {"electrons_per_atom": 5.2, "centre_eV": -3.68, "lower_mark_eV": -5.3, "upper_mark_eV": -2.1}}, "shares_within_0.3_eV_of_the_valence_band_top_percent": {"Sb 5p": 72, "Ga 4p": 20, "O 2p": 4, "Sr 4d": 3, "the rest": 1}, "shares_within_0.3_eV_of_the_conduction_band_bottom_percent": {"Ga 4s": 31, "Sb 5p": 20, "Sr 4d": 16, "Ga 4p": 9, "Sb 5s": 5, "O 2p": 4, "the rest": 15}, "shares_of_the_highest_filled_state_percent": {"Sb 5p": 75, "Ga 4p": 17, "O 2p": 5, "Sr 4d": 2, "the rest": 2}, "shares_of_the_lowest_empty_state_percent": {"Ga 4s": 28, "Sr 4d": 19, "Sb 5p": 15, "Ga 4p": 14, "Sb 5s": 6, "O 2p": 3, "the rest": 14}}, "structure": {"cell": {"a": 4.216, "c": 12.336}, "sites": [["Sr", "2b", "1/3", "2/3", 0], ["Ga", "2a", 0, 0, 0.2012], ["Sb", "2b", "1/3", "2/3", 0.2857], ["O", "2a", 0, 0, 0.0501]], "relaxed_in": "r²SCAN", "starting_structure": "a guess, made by putting other elements into another crystal's structure, and relaxing or resizing it with learned potentials"}, "ground_state": {"method": "r²SCAN", "program": "our DFT code", "energy_above_hull_meV_per_atom": 7, "magnetic_order": "none"}, "notes_on_the_results": {"notes": ["The remaining notes are on the crystal's structure and ground state.", "The crystal lies 7 meV per atom above another structure of this formula, one from our own calculations in space group R3m."]}, "run_times": {"this_property": ["Our DFT code, r²SCAN single point with density of states, 2 runs (8 atoms, 147 k-points, 1,125-point k-mesh for the density of states): 7 to 12 s each on 16 vCPUs (AMD EPYC).", "Of these, the runs added for the analysis of the shells (methods run: r²SCAN) used 3.2 vCPU-minutes.", "Of these, the runs added for the analysis of the band edges (methods run: r²SCAN) used 1.9 vCPU-minutes.", "A calculation may also rest on runs that weren't added for it."]}}